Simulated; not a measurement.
{"formula": "HfNi2Pt", "space_group": "Cmcm", "property": "plasma frequency and Fermi velocity", "method": {"name": "r²SCAN", "program": "The DFT code and BoltzTraP2 26.3.1", "known_error": "In our tests on 28 metals, its plasma frequencies missed the measured ones by 13% in the median and were mostly too high, most of all in the magnets Fe and FeSn, at 1.7 and 2.6 times the measured."}, "notes": ["BoltzTraP2 interpolated the bands from 2112 irreducible k-points. The sums over the Fermi surface are at 300 K, without spin–orbit coupling. The plasma frequency is Drude's, unscreened. All electrons are taken to have one mean free path λ, which isn't calculated. Correlations that make electrons heavier are left out."], "values": {"plasma_frequency_eV": 2.4, "rms_fermi_velocity_1e5_m_per_s": 3.32, "resistivity_times_mean_free_path_1e-16_ohm_m2": 38.3, "lowest_plasma_frequency_eV": 2.05, "highest_plasma_frequency_eV": 2.82, "resistivity_times_mean_free_path_along_best_axis_1e-16_ohm_m2": 22.1, "resistivity_times_mean_free_path_along_worst_axis_1e-16_ohm_m2": 67.1}, "structure": {"cell": {"a": 5.459, "b": 9.233, "c": 4.389}, "sites": [["Hf", "4c", 0, 0.1608, 0.25], ["Ni", "8g", 0.2406, 0.4208, 0.25], ["Pt", "4c", 0, 0.66, 0.25]], "relaxed_in": "r²SCAN", "starting_structure": "a guess, made by putting other elements into another crystal's structure, and relaxing or resizing it with learned potentials"}, "ground_state": {"method": "r²SCAN", "program": "dft", "energy_above_hull_meV_per_atom": 0, "magnetic_order": "none"}, "notes_on_the_results": {"notes": ["The plasma frequency is 2.82 eV along c, 2.26 along b and 2.05 along a, with a root mean square of 2.40. On their own k-mesh, these sums have 0.28 states per eV and atom at the Fermi level.", "The resistivity times λ is 22.1 × 10⁻¹⁶ Ω m² along c, 55.0 along b and 67.1 along a, with a harmonic mean of 38.3."]}, "run_times": {"this_property": ["r²SCAN single point with band energies (8 atoms, 420 k-points, bands at 135 k-points): 30 s on 4 vCPUs (Intel Xeon).", "r²SCAN single point with band energies, 7 runs (8 atoms, 420 k-points): from 8 s (bands at 301 k-points) to 21 s (bands at 1,056 k-points) on 16 vCPUs (AMD EPYC), summing to 92 s.", "BoltzTraP2, band interpolation and Boltzmann transport, 4 runs (8 atoms, 8 bands): from 6 s (135 irreducible k-points) to 27 s (2,112 irreducible k-points) on 4 vCPUs (AMD EPYC), summing to 52 s.", "Together these used 30 vCPU-minutes."]}}